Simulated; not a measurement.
{"subject": "Segregation of Si to the (11-24)[1-100] symmetric tilt boundary of Ru (hcp)", "series": ["Guests at the (11-24)[1-100] symmetric tilt boundary of Ru (hcp), in which the guest changes", "Si at the grain boundaries of Ru (hcp), in which the boundary changes", "Si at the (11-24)[1-100] symmetric tilt boundary of hcp metals, in which the host changes"], "method": "Plane-wave PAW r²SCAN, at a cutoff of 450 eV, with no spin–orbit coupling, zero-point energy or entropy. The periodic cell has 120 sites and one guest for every 0.65 nm² of the boundary, 8.3 Å from its images. Its size is fixed, and its second boundary, whose atoms are held, is 12.9 Å away. The learned potential PET-MAD proposed forms at the boundary from 51 starts. r²SCAN relaxed 7 of those forms, mostly the likeliest to be lowest. The perfect crystal, in a cell of 96 sites, was searched likewise. The starts had the guest both on sites and in holes, and an atom that it replaces goes to the perfect crystal. A guest beside a vacancy wasn't tried, and a large one may lie lower there. Relaxations ran to 0.015 eV/Å, looser than the program's default, on 6 k-points with a Gaussian smearing of 0.25 eV. Each energy is a single point on 34 k-points, at a smearing of 0.15 eV, with a search for lower electronic states, extrapolated to no smearing. In those the program solves a few k-points and interpolates to the rest, which isn't its default, and the search's trials take a coarser mesh. The other cells' meshes are about as dense. The other methods are such single points on r²SCAN's lowest structures, scaled to their own volume of Ru: PBEsol (360 eV, lengths × 0.9954) and RPBE (360 eV, lengths × 1.0116). Neighbours are an element's atoms up to 1.25 times as far as its nearest. A segregation energy is a form's energy less that of the guest's lowest form in the perfect crystal, so a negative one means that the boundary binds it. Whether the guest would dissolve or precipitate isn't tested.", "known_errors": "In our tests on 14 cases in metals, twice the area moved the lowest segregation energy by 0.04 eV on average (6% of the mean size, and at most 0.20 eV), and the change in the work of separation by 0.05 eV on average (5% of the mean size, and at most 0.39 eV). Harder searches on other potentials found a form over 0.05 eV lower, in the bulk or at the boundary, in none of 40 random cases, and on the faces in 1 of 40.", "lab_check": "This sort missed its lab check, of segregation energies in metals. Differences between guests' enthalpies in one metal were off by 0.43 eV, or 139% of their measured size. The median of three of our higher-energy boundaries stood for a polycrystal. Ours is the lowest site's energy at 0 K, while a measurement is made hot, and averages over many sites.", "clean_boundary": {"method": "r²SCAN", "crystal": "hcp", "disorientation_deg": 76.47, "energy_J_m2": 1.985, "excess_volume_A": 0.33, "work_of_separation_J_m2": 5.03, "roomiest_hole_radius_A": 2.19, "roomiest_hole_radius_in_the_bulk_A": 1.89, "repeat_in_coincidence_cells": 1, "found_by": "A search of 1,062 trials on interatomic potentials, ranked by the learned PET-MAD, varied the grains' slide, the boundary's number of atoms and its repeat, at the crystal's composition. r²SCAN relaxed the lowest candidates, and this is the lowest of those that ended soundly, or the simplest that ties with it."}, "in_the_perfect_crystal": [{"form": "in place of Ru", "r²SCAN": {"site_without_the_guest": {"neighbours": "12 Ru at a mean 2.67 Å", "Voronoi_volume_A3": 13.5}, "guest_to_neighbours_A": {"Ru": [2.64, 2.64, 2.64, 2.64, 2.64, 2.64, 2.71, 2.71, 2.71, 2.71, 2.71, 2.71]}, "guest_Voronoi_volume_A3": 13.5, "largest_move_of_the_host_A": 0.02, "guest_Bader_charge_e": 0.35}}], "at_the_boundary": [{"form": "interstitial, on the plane", "such_places_per_nm2": 6.2, "r²SCAN": {"nearest_site_of_the_clean_cell_A": 2.07, "guest_to_neighbours_A": {"Ru": [2.27, 2.27, 2.41, 2.42, 2.44, 2.44, 2.44, 2.61, 2.71]}, "guest_Voronoi_volume_A3": 11.4, "largest_move_of_the_host_A": 0.22, "guest_Bader_charge_e": 0.99, "segregation_energy_eV": -1.17}}, {"form": "in place of Ru, 1.2 Å from the plane", "such_places_per_nm2": 12.4, "r²SCAN": {"site_without_the_guest": {"neighbours": "10 Ru at a mean 2.63 Å", "Voronoi_volume_A3": 14.0}, "guest_to_neighbours_A": {"Ru": [2.32, 2.44, 2.51, 2.53, 2.61, 2.62, 2.66, 2.73, 2.83, 2.87]}, "guest_Voronoi_volume_A3": 13.6, "largest_move_of_the_host_A": 0.09, "guest_Bader_charge_e": 0.6, "segregation_energy_eV": -1.11}}, {"form": "in place of Ru, 3.6 Å from the plane (the tightest site)", "such_places_per_nm2": 12.4, "r²SCAN": {"site_without_the_guest": {"neighbours": "12 Ru at a mean 2.67 Å", "Voronoi_volume_A3": 13.4}, "guest_to_neighbours_A": {"Ru": [2.52, 2.53, 2.55, 2.61, 2.61, 2.65, 2.68, 2.7, 2.74, 2.75, 2.85, 2.87]}, "guest_Voronoi_volume_A3": 13.4, "largest_move_of_the_host_A": 0.11, "guest_Bader_charge_e": 0.41, "segregation_energy_eV": -0.21}}, {"form": "in place of Ru, on the plane (the roomiest site)", "such_places_per_nm2": 6.2, "r²SCAN": {"site_without_the_guest": {"neighbours": "12 Ru at a mean 2.77 Å", "Voronoi_volume_A3": 15.5}, "guest_to_neighbours_A": {"Ru": [2.63, 2.63, 2.7, 2.71, 2.71, 2.71, 2.81, 2.81, 2.87, 2.87, 2.88, 2.89]}, "guest_Voronoi_volume_A3": 15.4, "largest_move_of_the_host_A": 0.04, "guest_Bader_charge_e": 0.21, "segregation_energy_eV": -0.15}}, {"form": "in place of Ru, 1.8 Å from the plane", "such_places_per_nm2": 12.4, "r²SCAN": {"site_without_the_guest": {"neighbours": "11 Ru at a mean 2.68 Å", "Voronoi_volume_A3": 14.6}, "guest_to_neighbours_A": {"Ru": [2.55, 2.64, 2.64, 2.65, 2.68, 2.69, 2.7, 2.7, 2.71, 2.74, 2.74]}, "guest_Voronoi_volume_A3": 14.5, "largest_move_of_the_host_A": 0.06, "guest_Bader_charge_e": 0.34, "segregation_energy_eV": -0.1}}, {"form": "on a site of Ru, whose atom it has pushed into a hole, 1.2 Å from the plane", "such_places_per_nm2": 12.4, "r²SCAN": {"site_without_the_guest": {"neighbours": "10 Ru at a mean 2.63 Å", "Voronoi_volume_A3": 14.0}, "guest_off_that_site_A": 0.35, "guest_to_neighbours_A": {"Ru": [2.39, 2.42, 2.42, 2.43, 2.51, 2.55, 2.61, 2.71]}, "guest_Voronoi_volume_A3": 13.3, "largest_move_of_the_host_but_for_the_pushed_atom_A": 0.37, "guest_Bader_charge_e": 0.62, "segregation_energy_eV": 0.0}}], "lowest_form": {"segregation_energy_eV": {"r²SCAN": -1.17, "PBEsol": -1.16, "RPBE": -1.13}, "agreement": "The methods agree on the sign. In r²SCAN, PBEsol and RPBE the boundary binds the guest. They span 0.04 eV, or 3% of the largest."}, "cohesion": {"method": "The cell is parted at the weakest cut that was found for the clean boundary (others may be as weak) by 13 Å of vacuum, with a dipole correction, and relaxed. The change in the work of separation is the guest's energy on the faces less that in its lowest form at the boundary (Rice and Wang's measure), so a positive one strengthens it and a negative one embrittles it. This is ideal brittle parting, with no plasticity, and it matters only as far as the guest gathers there. r²SCAN relaxed 3 of the potential's forms on the faces.", "lab_check": "This sort passed its lab check, of the sign of a guest's effect on cohesion in metals. Most of those measurements are loose, and the size of the change is unchecked.", "doubts": ["Some of these results are doubtful; see the notes after them."], "with_the_guest_in_its_lowest_form_on_or_just_under_either_face": {"form": "added, 0.6 Å beyond the outermost plane of a face", "r²SCAN": {"guest_to_neighbours_A": {"Ru": [2.45, 2.47, 2.47, 2.51, 2.6, 2.66]}, "largest_move_of_the_host_A": 0.13, "guest_Bader_charge_e": 0.22, "change_in_work_function_eV": 0.24, "segregation_energy_eV": -1.95}, "change_in_work_of_separation_eV_per_guest": {"r²SCAN": -0.78, "PBEsol": -0.87, "RPBE": -0.7}, "at_this_coverage": {"r²SCAN": {"J_m2": -0.19, "percent_of_the_clean_work": -3.9}}, "agreement": "The methods agree on the sign. In r²SCAN, PBEsol and RPBE it lowers the work of separation of the boundary. They span 0.17 eV, or 20% of the largest."}, "with_the_guest_left_where_that_cut_finds_it": {"form": "added, 0.6 Å beyond the outermost plane of a face", "r²SCAN": {"guest_to_neighbours_A": {"Ru": [2.45, 2.47, 2.47, 2.51, 2.6, 2.67]}, "largest_move_of_the_host_A": 0.12, "guest_Bader_charge_e": 0.22, "change_in_work_function_eV": 0.23, "segregation_energy_eV": -1.94}, "change_in_work_of_separation_eV_per_guest": {"r²SCAN": -0.77, "PBEsol": -0.83, "RPBE": -0.66}, "at_this_coverage": {"r²SCAN": {"J_m2": -0.19, "percent_of_the_clean_work": -3.8}}, "agreement": "The methods agree on the sign. In r²SCAN, PBEsol and RPBE it lowers the work of this parting, which isn't the easiest. They span 0.17 eV, or 20% of the largest."}, "notes_on_the_results": {"doubts": ["In r²SCAN, on the faces, the cell without the guest is magnetic, which may be an artefact."]}}, "structure": {"about": "The lowest form at the boundary, relaxed in r²SCAN, in Å, from the guest outwards. The boundary is normal to z.", "cell": [[4.684, -6.886, 0.0], [4.684, 6.886, 0.0], [0.0, 0.0, 25.767]], "atoms": "Si 0.00 0.00 0.00; Ru 1.02 0.38 -1.99; Ru 1.02 0.38 1.99; Ru -1.47 1.49 1.21; Ru -1.47 1.49 -1.21; Ru 0.17 -2.12 1.20; Ru -2.20 -1.05 0.00; Ru 0.16 -2.12 -1.20; Ru 0.99 2.42 0.00; Ru 2.50 -1.04 0.00; Ru -1.42 -0.71 2.66; Ru -1.42 -0.71 -2.66; Ru 3.30 1.42 -1.17; Ru 3.31 1.42 1.17; Ru 0.20 2.74 -2.67; Ru 0.20 2.74 2.67; Ru 0.98 -1.77 3.60; Ru 0.98 -1.77 -3.60; Ru -3.72 0.37 -1.83; Ru -3.72 0.37 1.83; Ru -2.19 -3.06 1.80; Ru -2.20 -3.06 -1.80; Ru 3.28 -0.70 -2.65; Ru 3.28 -0.70 2.65; Ru 2.49 -3.03 -1.82; Ru 2.49 -3.03 1.82; Ru 0.17 0.60 -4.41; Ru 0.17 0.60 4.41; Ru -2.21 1.67 3.62; Ru -2.21 1.67 -3.62; Ru 0.94 -4.49 0.00; Ru 2.52 1.71 3.61; Ru 2.52 1.71 -3.62; Ru 0.21 -4.18 2.67; Ru 0.21 -4.18 -2.67; Ru 0.15 4.83 1.18; Ru 0.15 4.83 -1.18; Ru -1.38 -2.82 4.37; Ru -1.38 -2.82 -4.37; Ru -2.15 -0.45 5.21; Ru -2.16 -0.45 -5.21; Ru 2.53 -0.45 -5.22; Ru 2.53 -0.44 5.22; Ru 0.95 3.00 5.22; Ru 0.95 2.99 -5.22; Ru -1.39 4.05 4.36; Ru -1.39 4.05 -4.37; Ru 0.17 -1.52 6.05; Ru 0.17 -1.52 -6.05; Ru 0.99 5.11 -3.58; Ru 0.99 5.11 3.58; Ru -1.38 1.93 6.05; Ru -1.38 1.93 -6.05; Ru 0.95 -3.90 5.23; Ru 0.95 -3.90 -5.23; Ru 0.97 0.87 6.90; Ru 0.97 0.87 -6.90; Ru 3.31 1.93 6.05; Ru 3.31 1.93 -6.05; Ru 0.18 -6.28 4.38; Ru 0.18 -6.29 -4.38; Ru -2.17 -2.57 6.90; Ru -2.17 -2.57 -6.90; Ru 2.51 -2.56 -6.90; Ru 2.52 -2.56 6.90; Ru -1.39 -0.19 7.72; Ru -1.39 -0.19 -7.72; Ru -3.72 0.87 6.90; Ru -3.72 0.87 -6.90; Ru 0.17 5.36 6.03; Ru 0.17 5.36 -6.03; Ru 0.18 3.25 -7.71; Ru 0.19 3.25 7.72; Ru 3.29 -0.19 7.72; Ru 3.29 -0.19 -7.72; Ru 0.18 -3.64 -7.72; Ru 0.19 -3.64 7.72; Ru 0.96 -1.25 8.57; Ru 0.96 -1.25 -8.57; Ru -2.16 2.19 8.57; Ru -2.16 2.19 -8.57; Ru 2.52 2.20 8.57; Ru 2.52 2.20 -8.57; Ru 0.14 1.13 9.34; Ru 0.14 1.13 -9.34; Ru -3.73 -1.25 8.56; Ru -3.73 -1.25 -8.56; Ru -1.35 -2.31 -9.34; Ru -1.34 -2.31 9.34; Ru -1.34 4.57 9.34; Ru -1.34 4.57 -9.34; Ru -2.13 0.07 10.28; Ru -2.13 0.07 -10.28; Ru 2.55 0.07 10.28; Ru 2.55 0.07 -10.28; Ru 0.93 -3.37 10.28; Ru 0.93 -3.37 -10.28; Ru 0.93 3.51 10.28; Ru 0.93 3.51 -10.28; Ru 0.14 -5.76 9.34; Ru 0.14 -5.76 -9.34; Ru 0.16 -1.03 11.10; Ru 0.16 -1.03 -11.10; Ru -1.36 2.41 11.10; Ru -1.36 2.41 -11.10; Ru 0.96 1.39 11.72; Ru 0.96 1.39 -11.72; Ru -1.36 -4.48 11.10; Ru -1.36 -4.48 -11.10; Ru -2.17 -2.05 11.72; Ru -2.17 -2.05 -11.72; Ru 2.52 -2.05 11.72; Ru 2.52 -2.05 -11.72; Ru -3.72 1.39 11.72; Ru -3.72 1.39 -11.72; Ru 0.16 5.85 11.10; Ru 0.16 5.85 -11.10; Ru -1.38 0.40 12.88; Ru 0.17 -3.04 12.88; Ru 3.31 0.40 12.88; Ru 0.17 3.84 12.88"}, "run_times": ["relaxations with the learned potential PET-MAD, which propose the guest's sites, 3 runs (96 to 120 atoms): 144 to 197 s each on 16 vCPUs (AMD EPYC).", "r²SCAN relaxation, 12 runs (96 to 121 atoms): 79 to 870 s each on 8 vCPUs (AMD EPYC, Intel Xeon).", "r²SCAN single point, with a search for lower electronic states, in the DFT code, 2 runs (96 atoms): 659 to 755 s each on 8 vCPUs (AMD EPYC).", "PBEsol stresses of the perfect crystal, for its lattice, in the DFT code (2 atoms): 13 s on 16 vCPUs (AMD EPYC).", "PBEsol single point, with a search for lower electronic states, in the DFT code, 2 runs (96 atoms): 295 to 334 s each on 8 vCPUs (AMD EPYC).", "RPBE stresses of the perfect crystal, for its lattice, in the DFT code (2 atoms): 13 s on 16 vCPUs (AMD EPYC).", "RPBE single point, with a search for lower electronic states, in the DFT code, 2 runs (96 atoms): 255 to 441 s each on 8 vCPUs (AMD EPYC).", "r²SCAN single point, with a search for lower electronic states, in the DFT code, 2 runs (120 atoms): 40 to 103 s each on one H200.", "r²SCAN single point, with a search for lower electronic states, in the DFT code, 6 runs (120 to 121 atoms): 543 to 2,214 s each on 16 vCPUs (AMD EPYC, Intel Xeon).", "PBEsol single point, with a search for lower electronic states, in the DFT code, 4 runs (120 to 121 atoms): 270 to 2,248 s each on 16 vCPUs (AMD EPYC, Intel Xeon).", "RPBE single point, with a search for lower electronic states, in the DFT code, 4 runs (120 to 121 atoms): 363 to 1,336 s each on 16 vCPUs (AMD EPYC, Intel Xeon).", "r²SCAN relaxation, 8 runs (119 to 121 atoms): 557 to 1,872 s each on 16 vCPUs (AMD EPYC, Intel Xeon).", "r²SCAN single point, with a search for lower electronic states, in the DFT code, 4 runs (121 atoms): 1,251 to 5,534 s each on 32 vCPUs (AMD EPYC, Intel Xeon).", "PBEsol single point, with a search for lower electronic states, in the DFT code (120 atoms): 29 s on one H200.", "RPBE single point, with a search for lower electronic states, in the DFT code (120 atoms): 47 s on one H200."]}